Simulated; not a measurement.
{"material": "Amm2 BaTiO₃(100) on I4/mmm Ca₄As₂O(001)", "family": "junctions of semiconductors and insulators", "design": {"substrate": "Ca4As2O", "film": "BaTiO3 Amm2", "fit": 1}, "method": "One abrupt interface between two stoichiometric slabs in vacuum, at 0 K, with the film strained to the substrate. Indices are on the axes of each space group's standard setting. Each crystal was relaxed beforehand in r²SCAN+rVV10 in VASP. The learned potential PET-MAD ranked its faces and endings, and with D3 chose the arrangement, and but for magnetic metals and some other magnets set the film's thinning and inner displacements and each slab's far face, which DFT holds as they are. r²SCAN+rVV10 in our DFT code (PAW, 480 eV, dipole correction) relaxed up to 6 Å on each side of the interface, and the same atoms of each slab alone, for up to three pairs of endings. The values are those of the pair with the highest work of separation less the cost of its two cuts, which is the potential's less what the bare slabs gain in DFT. Band edges are those of the unstrained bulk crystals in HSE06, plus any spin–orbit shift from r²SCAN in VASP, lined up by the atoms' potentials in each slab's middle, and followed to the interface along any field there.", "check_against_measurements": {"summary": "The valence offsets were compared with published measurements on 103 pairs, whatever face was measured, and the conduction offsets on 40, many of them derived from measured gaps. They were 0.91 and 0.93 eV off (root mean square). Half of the valence offsets were within 0.38 eV, but 19 missed by over 1 eV, and the worst by 3.9 eV. Sorted afterwards, those with a face that is said to be made neutral by a partly filled plane, or with a warning of a field, did no better than predicting no change, and those with a gap of over 6 eV were about 1.2 eV off. The work and the dipole are unchecked. About a fifth of the library was added after this comparison: most of its magnets, ordered alloys and semimetals, every crystal of over 24 atoms, and those with Pr, Nd or a noble gas.", "properties": {"valence offset": {"bar": "missed, with a mean error in a change of 0.92 eV, against a bar of 0.35 and 1.76 for predicting no change", "least_change_taken_as_resolved": "0.95 eV"}, "conduction offset": {"bar": "missed, with a mean error in a change of 0.70 eV, against a bar of 0.35 and 1.42 for predicting no change", "least_change_taken_as_resolved": "0.95 eV"}}}, "known_limit": "Our DFT code often warns that a k-mesh, which is shifted off Γ, lacks the crystal's symmetry. For 107 bulk crystals with that warning, the HSE06 gaps were within 0.1 eV of VASP's. Its effect on the slabs is untested.", "warnings": ["Nothing tests how far the two crystals would react in time, or whether this interface could be grown. Other faces, endings or oxygen contents can give very different values."], "caution": "Some of these results are doubtful; see the notes after them.", "substrate": {"formula": "Ca4As2O", "space_group": "I4/mmm", "lattice_lengths_A": [4.53, 4.53, 15.358], "face": "(001)", "cells_in_the_ending": 1, "outer_planes_before_relaxing": "Ca, As at 0.5 Å, Ca₂O at 2.6 Å", "on_the_relaxed_bare_face": "each element's outermost atom lies at a depth of 0.0 Å for Ca, 0.4 Å for As and 2.5 Å for O", "hse06_gap_eV": 1.86, "r2scan_rvv10_gap_without_spin_orbit_coupling_eV": 1.55, "spin_orbit_coupling_included": true, "bare_ionisation_energy_eV": 3.9, "bare_electron_affinity_eV": 2.04}, "film": {"formula": "BaTiO3", "space_group": "Amm2", "lattice_lengths_A": [3.972, 5.668, 5.683], "face": "(100)", "cells_in_the_ending": 1, "outer_planes_before_relaxing": "TiO₂, BaO at 2.0 Å", "on_the_relaxed_bare_face": "each element's outermost atom lies at a depth of 0.0 Å for O, 0.1 Å for Ti and 1.9 Å for Ba", "note": "The lattice lengths are the unstrained crystal's, and the bare levels the strained film's.", "hse06_gap_eV": 3.52, "r2scan_rvv10_gap_without_spin_orbit_coupling_eV": 2.44, "spin_orbit_coupling_included": true, "bare_ionisation_energy_eV": 7.47, "bare_electron_affinity_eV": 3.96}, "fit": "5 cells of BaTiO₃(100) on 4 of Ca₄As₂O(001), with [01-3] along [010], in 82.1 Å² and 209 atoms; the film is strained by +1.1% and +0.8% in the plane and −0.4% along its normal", "values": {"valence_offset_eV": -3.35, "conduction_offset_eV": -1.69, "work_of_separation_J_per_m2": 1.42, "shortest_distance_across_A": 2.32, "interface_dipole_eV": 0.22, "alignment": "staggered (type II), with the lower conduction edge in BaTiO₃ and the higher valence edge in Ca₄As₂O"}, "standard_errors": {"valence_offset_eV": 0.2, "conduction_offset_eV": 0.2, "interface_dipole_eV": 0.2}, "definitions": {"valence_offset_eV": "The film's valence edge less the substrate's.", "conduction_offset_eV": "The film's conduction edge less the substrate's.", "work_of_separation_J_per_m2": "The energy to part the interface into two relaxed slabs, with the film still strained.", "shortest_distance_across_A": "The shortest distance between an atom of the substrate and one of the film.", "interface_dipole_eV": "How far joining raises the film's levels against the substrate's, from where a common vacuum level puts them.", "standard_errors": "Rough allowances for tied endings, a field in a slab, charge in r²SCAN's bands or a semimetal's gap on the k-mesh. They aren't statistical, and leave out the method's own error."}, "search": ["the learned potential PET-MAD, with D3's dispersion, relaxed 32 placings of 2 pairs of endings, and has a work of separation of 1.55 J/m² for this one", "Ca₄As₂O ends, before relaxing and in one cell of its face, in Ca, As at 0.5 Å, Ca₂O at 2.6 Å", "BaTiO₃ ends, before relaxing and in one cell of its face, in TiO₂, BaO at 2.0 Å"], "other_endings": ["in the same DFT with BaTiO₃ ending in BaO, TiO₂ at 2.0 Å, which ranks 0.84 J/m² behind: valence offset −2.37 eV, conduction offset −0.71 eV, dipole −2.26 eV and work of separation 0.57 J/m², with a bare ionisation energy of 4.01 eV for BaTiO₃ and O–Ca nearest across (its joined cell's furthest atom, of Ca, moved 0.61 Å)"], "bonding": "shortest distance across 2.32 Å (O–Ca, the film's atom first); contacts within 1.17 times their covalent radii and 0.7 Å of both atoms' shortest: O–Ca 19.5 per nm² at 2.32–2.77 Å, Ti–As 4.9 per nm² at 2.47–2.86 Å", "structure": {"cell_A": [[9.061, 0.0, 0.0], [0.0, 9.061, 0.0], [0.0, 0.0, 53.76]], "symbols": "Ca As Ca Ca O As Ca Ca As Ca Ca O As Ca Ca As Ca Ca O As Ca Ca As Ca Ca O As Ca Ca As Ca Ca O As Ca Ca As Ca Ca O As Ca Ca As Ca Ca O As Ca Ca As Ca Ca O As Ca Ca As Ca Ca O As Ca Ca As Ca Ca O As Ca Ca As Ca Ca O As Ca Ca As Ca Ca O As Ca Ba O Ti O O Ba O Ti O O Ba O Ti O O Ba O Ti O O Ba O Ti O O Ba O Ti O O Ba O Ti O O Ba O Ti O O Ba O Ti O O Ba O Ti O O Ba O Ti O O Ba O Ti O O Ba O Ti O O Ba O Ti O O Ba O Ti O O Ba O Ti O O Ba O Ti O O Ba O Ti O O Ba O Ti O O Ba O Ti O O Ba O Ti O O Ba O Ti O O Ba O Ti O O Ba O Ti O O Ba O Ti O O", "substrate_atoms": 84, "positions_from_the_learned_potential_A": [[0.0, 0.0, 6.58], [2.26, 2.26, 6.99], [2.26, 0.0, 9.1], [9.06, 2.27, 9.1], [9.06, 9.06, 9.05], [2.27, 2.27, 11.2], [0.0, 0.0, 11.73], [2.27, 2.27, 14.15], [0.0, 0.0, 14.68], [0.0, 2.27, 16.78], [2.27, 0.0, 16.78], [2.27, 2.27, 16.78], [4.53, 4.53, 18.88], [2.27, 2.27, 19.41], [0.0, 0.0, 21.83], [2.27, 2.27, 22.36], [2.25, 8.9, 24.42], [0.24, 2.28, 24.43], [9.06, 0.0, 24.06], [2.64, 2.96, 26.63], [5.35, 2.7, 28.01], [0.0, 4.53, 6.58], [2.26, 6.79, 6.99], [2.26, 4.53, 9.1], [9.06, 6.8, 9.1], [9.06, 4.53, 9.05], [2.27, 6.8, 11.2], [0.0, 4.53, 11.73], [2.27, 6.8, 14.15], [0.0, 4.53, 14.68], [0.0, 6.8, 16.78], [2.27, 4.53, 16.78], [2.27, 6.8, 16.78], [4.53, 9.06, 18.88], [2.27, 6.8, 19.41], [0.0, 4.53, 21.83], [2.27, 6.8, 22.36], [2.25, 4.77, 24.47], [8.83, 6.79, 24.46], [9.05, 4.53, 24.16], [1.57, 7.05, 26.6], [3.73, 6.08, 28.03], [4.53, 0.0, 6.58], [6.79, 2.26, 6.99], [6.79, 0.0, 9.1], [4.53, 2.27, 9.1], [4.53, 9.06, 9.05], [6.8, 2.27, 11.2], [4.53, 0.0, 11.73], [6.8, 2.27, 14.15], [4.53, 0.0, 14.68], [4.53, 2.27, 16.78], [6.8, 0.0, 16.78], [6.8, 2.27, 16.78], [9.06, 4.53, 18.88], [6.8, 2.27, 19.41], [4.53, 0.0, 21.83], [6.8, 2.27, 22.36], [6.83, 0.14, 24.51], [4.36, 2.29, 24.36], [4.55, 0.0, 24.22], [7.75, 1.8, 26.77], [0.06, 4.38, 27.68], [4.53, 4.53, 6.58], [6.79, 6.79, 6.99], [6.79, 4.53, 9.1], [4.53, 6.8, 9.1], [4.53, 4.53, 9.05], [6.8, 6.8, 11.2], [4.53, 4.53, 11.73], [6.8, 6.8, 14.15], [4.53, 4.53, 14.68], [4.53, 6.8, 16.78], [6.8, 4.53, 16.78], [6.8, 6.8, 16.78], [9.06, 9.06, 18.88], [6.8, 6.8, 19.41], [4.53, 4.53, 21.83], [6.8, 6.8, 22.36], [6.8, 4.31, 24.45], [4.68, 6.77, 24.46], [4.54, 4.54, 24.06], [6.46, 5.93, 26.79], [1.69, 0.66, 27.96], [0.06, 4.38, 47.12], [6.28, 5.32, 47.18], [6.45, 5.26, 45.29], [8.1, 6.19, 45.28], [7.21, 3.53, 45.28], [0.05, 4.38, 43.26], [6.29, 5.32, 43.27], [6.48, 5.26, 41.31], [8.08, 6.17, 41.31], [7.17, 3.54, 41.31], [0.05, 4.38, 39.33], [6.29, 5.32, 39.33], [6.48, 5.26, 37.35], [8.08, 6.17, 37.35], [7.17, 3.54, 37.35], [0.05, 4.38, 35.37], [6.29, 5.32, 35.37], [6.48, 5.29, 33.37], [8.11, 6.22, 33.38], [7.2, 3.56, 33.39], [9.05, 4.33, 31.4], [6.33, 5.38, 31.44], [6.57, 5.47, 29.3], [8.29, 6.21, 29.41], [7.14, 3.7, 29.32], [5.5, 2.56, 47.12], [2.66, 3.51, 47.18], [2.82, 3.45, 45.29], [4.48, 4.38, 45.28], [3.59, 1.72, 45.28], [5.49, 2.57, 43.26], [2.66, 3.51, 43.27], [2.85, 3.45, 41.31], [4.45, 4.36, 41.31], [3.55, 1.73, 41.31], [5.48, 2.57, 39.33], [2.67, 3.51, 39.33], [2.85, 3.45, 37.35], [4.45, 4.36, 37.35], [3.55, 1.73, 37.35], [5.48, 2.57, 35.37], [2.67, 3.51, 35.37], [2.81, 3.43, 33.45], [4.42, 4.37, 33.37], [3.56, 1.73, 33.4], [5.48, 2.65, 31.44], [2.62, 3.44, 31.37], [2.69, 3.37, 29.46], [4.34, 4.29, 29.35], [3.53, 1.6, 29.38], [1.88, 0.75, 47.12], [8.09, 1.69, 47.18], [8.26, 1.64, 45.29], [0.85, 2.57, 45.28], [9.02, 8.97, 45.28], [1.86, 0.75, 43.26], [8.1, 1.69, 43.27], [8.29, 1.64, 41.31], [0.83, 2.54, 41.31], [8.99, 8.98, 41.31], [1.86, 0.76, 39.33], [8.1, 1.69, 39.33], [8.29, 1.64, 37.35], [0.83, 2.54, 37.35], [8.99, 8.98, 37.35], [1.86, 0.76, 35.37], [8.1, 1.69, 35.37], [8.25, 1.64, 33.39], [0.83, 2.56, 33.39], [9.0, 8.97, 33.37], [1.78, 0.74, 31.46], [8.07, 1.71, 31.42], [8.13, 1.55, 29.3], [0.77, 2.58, 29.32], [9.06, 9.01, 29.39], [7.31, 8.0, 47.12], [4.47, 8.94, 47.18], [4.63, 8.89, 45.29], [6.29, 0.75, 45.28], [5.4, 7.15, 45.28], [7.3, 8.0, 43.26], [4.48, 8.94, 43.27], [4.67, 8.89, 41.31], [6.26, 0.73, 41.31], [5.36, 7.16, 41.31], [7.3, 8.0, 39.33], [4.48, 8.94, 39.33], [4.67, 8.89, 37.35], [6.26, 0.73, 37.35], [5.36, 7.16, 37.35], [7.3, 8.0, 35.37], [4.48, 8.94, 35.37], [4.65, 8.89, 33.49], [6.25, 0.76, 33.4], [5.38, 7.19, 33.4], [7.32, 8.03, 31.39], [4.45, 8.96, 31.47], [4.57, 8.89, 29.68], [6.16, 0.87, 29.46], [5.32, 7.18, 29.51], [3.69, 6.19, 47.12], [0.85, 7.13, 47.18], [1.01, 7.08, 45.29], [2.66, 8.0, 45.28], [1.77, 5.34, 45.28], [3.67, 6.19, 43.26], [0.85, 7.13, 43.27], [1.04, 7.08, 41.31], [2.64, 7.98, 41.31], [1.74, 5.35, 41.31], [3.67, 6.19, 39.33], [0.85, 7.13, 39.33], [1.04, 7.08, 37.35], [2.64, 7.98, 37.35], [1.74, 5.35, 37.35], [3.67, 6.19, 35.37], [0.85, 7.13, 35.37], [1.01, 7.06, 33.45], [2.64, 7.99, 33.4], [1.74, 5.35, 33.38], [3.66, 6.14, 31.47], [0.94, 7.12, 31.35], [1.0, 7.0, 29.45], [2.75, 8.03, 29.38], [1.79, 5.28, 29.34]], "relaxed_positions_A": [[0.0, 0.0, 6.58], [2.26, 2.26, 6.99], [2.26, 0.0, 9.1], [9.06, 2.27, 9.1], [9.06, 9.06, 9.05], [2.27, 2.27, 11.2], [0.0, 0.0, 11.73], [2.27, 2.27, 14.15], [0.0, 0.0, 14.68], [0.0, 2.27, 16.78], [2.27, 0.0, 16.78], [2.27, 2.27, 16.78], [4.53, 4.53, 18.88], [2.27, 2.27, 19.41], [0.0, 0.0, 21.83], [2.27, 2.27, 22.36], [2.25, 8.92, 24.41], [0.21, 2.28, 24.42], [9.06, 0.01, 24.06], [2.67, 3.04, 26.7], [5.32, 2.68, 28.03], [0.0, 4.53, 6.58], [2.26, 6.79, 6.99], [2.26, 4.53, 9.1], [9.06, 6.8, 9.1], [9.06, 4.53, 9.05], [2.27, 6.8, 11.2], [0.0, 4.53, 11.73], [2.27, 6.8, 14.15], [0.0, 4.53, 14.68], [0.0, 6.8, 16.78], [2.27, 4.53, 16.78], [2.27, 6.8, 16.78], [4.53, 9.06, 18.88], [2.27, 6.8, 19.41], [0.0, 4.53, 21.83], [2.27, 6.8, 22.36], [2.26, 4.74, 24.44], [8.9, 6.8, 24.38], [9.06, 4.53, 24.16], [1.47, 7.09, 26.68], [3.67, 6.08, 28.1], [4.53, 0.0, 6.58], [6.79, 2.26, 6.99], [6.79, 0.0, 9.1], [4.53, 2.27, 9.1], [4.53, 9.06, 9.05], [6.8, 2.27, 11.2], [4.53, 0.0, 11.73], [6.8, 2.27, 14.15], [4.53, 0.0, 14.68], [4.53, 2.27, 16.78], [6.8, 0.0, 16.78], [6.8, 2.27, 16.78], [9.06, 4.53, 18.88], [6.8, 2.27, 19.41], [4.53, 0.0, 21.83], [6.8, 2.27, 22.36], [6.84, 0.16, 24.47], [4.37, 2.3, 24.36], [4.56, -0.0, 24.24], [7.8, 1.75, 26.85], [0.09, 4.46, 27.7], [4.53, 4.53, 6.58], [6.79, 6.79, 6.99], [6.79, 4.53, 9.1], [4.53, 6.8, 9.1], [4.53, 4.53, 9.05], [6.8, 6.8, 11.2], [4.53, 4.53, 11.73], [6.8, 6.8, 14.15], [4.53, 4.53, 14.68], [4.53, 6.8, 16.78], [6.8, 4.53, 16.78], [6.8, 6.8, 16.78], [9.06, 9.06, 18.88], [6.8, 6.8, 19.41], [4.53, 4.53, 21.83], [6.8, 6.8, 22.36], [6.8, 4.37, 24.36], [4.67, 6.77, 24.44], [4.53, 4.55, 24.06], [6.37, 5.65, 26.89], [1.68, 0.72, 28.01], [0.06, 4.37, 47.18], [6.27, 5.31, 47.24], [6.44, 5.26, 45.36], [8.09, 6.18, 45.34], [7.2, 3.52, 45.34], [0.04, 4.37, 43.32], [6.28, 5.31, 43.33], [6.47, 5.25, 41.37], [8.07, 6.16, 41.37], [7.17, 3.53, 41.37], [0.04, 4.37, 39.39], [6.28, 5.31, 39.39], [6.47, 5.25, 37.41], [8.07, 6.16, 37.41], [7.17, 3.53, 37.41], [0.04, 4.37, 35.43], [6.28, 5.31, 35.43], [6.48, 5.28, 33.42], [8.1, 6.21, 33.44], [7.2, 3.55, 33.45], [9.07, 4.37, 31.46], [6.32, 5.36, 31.51], [6.51, 5.46, 29.35], [8.27, 6.12, 29.45], [7.18, 3.55, 29.43], [5.49, 2.56, 47.18], [2.65, 3.5, 47.24], [2.81, 3.44, 45.36], [4.47, 4.37, 45.34], [3.58, 1.71, 45.34], [5.48, 2.56, 43.32], [2.66, 3.5, 43.33], [2.85, 3.44, 41.37], [4.44, 4.35, 41.37], [3.54, 1.72, 41.37], [5.48, 2.56, 39.39], [2.66, 3.5, 39.39], [2.85, 3.44, 37.41], [4.44, 4.35, 37.41], [3.54, 1.72, 37.41], [5.48, 2.56, 35.43], [2.66, 3.5, 35.43], [2.81, 3.42, 33.48], [4.42, 4.36, 33.44], [3.56, 1.72, 33.47], [5.46, 2.64, 31.52], [2.65, 3.4, 31.44], [2.67, 3.48, 29.5], [4.4, 4.28, 29.43], [3.56, 1.5, 29.38], [1.87, 0.74, 47.18], [8.09, 1.69, 47.24], [8.25, 1.63, 45.36], [0.84, 2.56, 45.34], [9.02, 8.96, 45.34], [1.85, 0.74, 43.32], [8.09, 1.68, 43.33], [8.28, 1.63, 41.37], [0.82, 2.54, 41.37], [8.98, 8.97, 41.37], [1.85, 0.75, 39.39], [8.09, 1.69, 39.39], [8.28, 1.63, 37.41], [0.82, 2.54, 37.41], [8.98, 8.97, 37.41], [1.85, 0.75, 35.43], [8.09, 1.69, 35.43], [8.26, 1.64, 33.42], [0.83, 2.56, 33.45], [9.01, 8.96, 33.43], [1.78, 0.76, 31.51], [8.07, 1.68, 31.51], [8.05, 1.79, 29.33], [0.76, 2.52, 29.4], [9.14, 8.85, 29.45], [7.3, 7.99, 47.18], [4.46, 8.93, 47.24], [4.63, 8.88, 45.36], [6.28, 0.74, 45.34], [5.39, 7.14, 45.34], [7.29, 7.99, 43.32], [4.47, 8.93, 43.33], [4.66, 8.88, 41.37], [6.26, 0.72, 41.37], [5.35, 7.15, 41.37], [7.29, 8.0, 39.39], [4.47, 8.93, 39.39], [4.66, 8.88, 37.41], [6.26, 0.72, 37.41], [5.35, 7.15, 37.41], [7.29, 8.0, 35.43], [4.47, 8.93, 35.43], [4.65, 8.88, 33.53], [6.25, 0.75, 33.47], [5.37, 7.17, 33.47], [7.3, 8.04, 31.42], [4.46, 8.94, 31.53], [4.56, 8.92, 29.73], [6.17, 0.84, 29.52], [5.34, 7.12, 29.54], [3.68, 6.18, 47.18], [0.84, 7.12, 47.24], [1.0, 7.07, 45.36], [2.66, 7.99, 45.34], [1.77, 5.33, 45.34], [3.67, 6.18, 43.32], [0.84, 7.12, 43.33], [1.03, 7.07, 41.37], [2.63, 7.97, 41.37], [1.73, 5.34, 41.37], [3.66, 6.18, 39.39], [0.84, 7.12, 39.39], [1.03, 7.07, 37.41], [2.63, 7.97, 37.41], [1.73, 5.34, 37.41], [3.66, 6.18, 35.43], [0.84, 7.12, 35.43], [1.01, 7.06, 33.46], [2.63, 7.99, 33.46], [1.74, 5.34, 33.45], [3.64, 6.15, 31.52], [0.93, 7.08, 31.43], [0.88, 7.21, 29.47], [2.76, 7.96, 29.45], [1.82, 5.13, 29.36]], "largest_force_eV_per_A": 0.051}, "notes_on_the_results": {"warnings": ["The slab of Ca₄As₂O carries a field, by which its levels are put 0.12 eV higher at the interface than in its middle. The values are less sure for that.", "The slab of BaTiO₃ carries a field, by which its levels are put 0.15 eV lower at the interface than in its middle. The values are less sure for that.", "In the slab of BaTiO₃, the elements' potentials have shifted from the bulk's by amounts that differ by 0.27 eV, and their mean places its edges.", "In r²SCAN's narrower gaps the two crystals' bands overlap, so charge that passes between them may make the offsets too small.", "The joined cell has rearranged, moving an atom of Ca in Ca₄As₂O by 3.3 Å, and another search could end elsewhere.", "The crystals have begun to react or mix, and the values include that. These atoms have lost at least half of their shortest bonds to their own crystal, and are bonded to the other: 4 Ca of Ca₄As₂O (from O to O)."]}, "run_times": ["structure search with the learned potential PET-MAD and D3 (209 atoms): 483 s on 16 vCPUs (Intel Xeon).", "r²SCAN+rVV10 potentials and edges of a bulk crystal in our DFT code, 2 runs (5 to 7 atoms): 5 to 17 s each on 16 vCPUs (AMD EPYC, Intel Xeon).", "HSE06 band edges of a bulk crystal in our DFT code, 2 runs (5 to 7 atoms): 9 to 19 s each on 16 vCPUs (AMD EPYC, Intel Xeon).", "r²SCAN+rVV10 relaxation of a slab in our DFT code, 5 runs (84 to 209 atoms): 65 to 1,075 s each on 16 vCPUs (AMD EPYC, Intel Xeon).", "r²SCAN+rVV10 single point of a slab in our DFT code, 2 runs (209 atoms): 454 to 927 s each on 60 vCPUs (Intel Xeon).", "r²SCAN+rVV10 single point of a slab in our DFT code, 3 runs (84 to 125 atoms): 173 to 372 s each on 16 vCPUs (AMD EPYC, Intel Xeon)."]}